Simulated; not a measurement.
{"series": "Adsorption of OHx on amorphous Al₂O₃ with 7.2 OH per nm², beyond DFT", "what_changes": "the number of H", "about": "These values are gathered from the members' own records, and the series may have further members that aren't given here. A pair of members is compared in the methods that have both. The methods disagree on it if two put it in opposite orders, each by more than any stated margin, and it's otherwise too close to tell if one is within that margin. Signs are counted likewise. A percentage is null where the mean size is within the margin. Agreement between methods doesn't show that they're right.", "quantities": [{"quantity": "adsorption energy, in eV", "methods_and_checks": ["Plane-wave PAW DFT, with one adsorbate in a periodic slab's cell. A learned potential proposed the poses, r²SCAN+rVV10 relaxed the best, and the other functionals took its lowest structure, which they relaxed again on metals and left as it was elsewhere, so another form may be lower in them. Each value is for the lowest structure found in which the adsorbate stays whole, counted from the clean slab and the free adsorbate, and is negative for binding. A member that reacted in every start, or in effect in its lowest structure, is missing. Reactions weren't searched for and no barrier was calculated, so a member with no remark on a lower product may be only metastable too. Members can also differ in their cell, as each one's coverage shows, and unlike surfaces in their slab's thickness and in how fully they're ended. The methods beyond DFT are single points on r²SCAN+rVV10's structures. The RPA takes the whole slab and PBEsol's orbitals, and rSE adds renormalised single excitations. A CCSD(T)-corrected value is RPA+rSE's on the slab, or failing that r²SCAN+rVV10's, plus CCSD(T)'s difference from it on a capped cluster."], "members": [{"member": "O", "note": "0.9 per nm²; O bonded to the surface's Al at 1.93 Å, hydrogen-bonded, with 1 O–H bond of the slab opened, reaching below the outermost atoms; counted from a metastable form of the clean slab; the search also met a lower product of a reaction, at -1.89 eV in r²SCAN+rVV10; in r²SCAN+rVV10 its class is unchecked against measurements; in RPA+rSE its class is unchecked against measurements", "RPA+rSE": -1.78, "RPA": -1.49, "r²SCAN+rVV10": -1.85, "rev-vdW-DF2": -2.16, "RPBE-D3": -1.75, "HSE06-D3": -1.61, "ωB97M-V": -1.75}, {"member": "H2O", "note": "0.9 per nm²; O bonded to the surface's Al at 2.18 Å, hydrogen-bonded, reaching below the outermost atoms; counted from a metastable form of the clean slab; in r²SCAN+rVV10 its class is unchecked against measurements; in RPA+rSE its class is unchecked against measurements", "RPA+rSE": -0.92, "RPA": -0.69, "r²SCAN+rVV10": -0.96, "rev-vdW-DF2": -0.81, "RPBE-D3": -0.72, "HSE06-D3": -0.82, "ωB97M-V": -0.94}], "agreement": {"margin": 0.05, "all methods": {"on_each_member's_sign": {"agree": 2, "disagree": 0}, "on_each_pair's_order": {"agree": 1, "disagree": 0}}, "RPA against RPA+rSE": {"on_each_member's_sign": {"agree": 2, "disagree": 0}, "on_each_pair's_order": {"agree": 1, "disagree": 0}, "mean_difference": 0.26, "mean_absolute_difference_as_percent_of_the_mean_size": 19.3, "mean_absolute_difference_in_changes_between_members_as_percent_of_their_mean_size": 7.0}, "r²SCAN+rVV10 against RPA+rSE": {"on_each_member's_sign": {"agree": 2, "disagree": 0}, "on_each_pair's_order": {"agree": 1, "disagree": 0}, "mean_difference": -0.055, "mean_absolute_difference_as_percent_of_the_mean_size": 4.1, "mean_absolute_difference_in_changes_between_members_as_percent_of_their_mean_size": 3.5}, "rev-vdW-DF2 against RPA+rSE": {"on_each_member's_sign": {"agree": 2, "disagree": 0}, "on_each_pair's_order": {"agree": 1, "disagree": 0}, "mean_difference": -0.135, "mean_absolute_difference_as_percent_of_the_mean_size": 18.1, "mean_absolute_difference_in_changes_between_members_as_percent_of_their_mean_size": 57.0}, "RPBE-D3 against RPA+rSE": {"on_each_member's_sign": {"agree": 2, "disagree": 0}, "on_each_pair's_order": {"agree": 1, "disagree": 0}, "mean_difference": 0.115, "mean_absolute_difference_as_percent_of_the_mean_size": 8.5, "mean_absolute_difference_in_changes_between_members_as_percent_of_their_mean_size": 19.8}, "HSE06-D3 against RPA+rSE": {"on_each_member's_sign": {"agree": 2, "disagree": 0}, "on_each_pair's_order": {"agree": 1, "disagree": 0}, "mean_difference": 0.135, "mean_absolute_difference_as_percent_of_the_mean_size": 10.0, "mean_absolute_difference_in_changes_between_members_as_percent_of_their_mean_size": 8.1}, "ωB97M-V against RPA+rSE": {"on_each_member's_sign": {"agree": 2, "disagree": 0}, "on_each_pair's_order": {"agree": 1, "disagree": 0}, "mean_difference": 0.005, "mean_absolute_difference_as_percent_of_the_mean_size": 1.9, "mean_absolute_difference_in_changes_between_members_as_percent_of_their_mean_size": 5.8}}}]}